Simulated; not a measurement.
{"series": "Grain boundaries in NiSi (MnP type): twins by 180° about the boundary's normal", "what_changes": "the plane", "about": "These values are gathered from the members' own records, and the series may have further members that aren't given here. A pair of members is compared in the methods that have both. The methods disagree on it if two put it in opposite orders, each by more than any stated margin, and it's otherwise too close to tell if one is within that margin. Signs are counted likewise. A percentage is null where the mean size is within the margin. Agreement between methods doesn't show that they're right.", "quantities": [{"quantity": "the boundary's energy, in J/m²"}, {"quantity": "the work of separation, in J/m²"}, {"quantity": "the excess volume, in Å³/Å²", "methods_and_checks": [{"for": ["(101) twin boundary", "(011) twin boundary", "(110) twin boundary", "(111) twin boundary", "(012) twin boundary", "(112) twin boundary", "(211) twin boundary", "(212) twin boundary", "(013) twin boundary", "(021) twin boundary", "(120) twin boundary", "(113) twin boundary", "(121) twin boundary", "(310) twin boundary", "(311) twin boundary", "(122) twin boundary", "(213) twin boundary", "(221) twin boundary", "(312) twin boundary"], "about": "DFT at 0 K in the DFT code, on the lowest form that a search with potentials found, but for any that was set aside. r²SCAN relaxed it, and PBEsol and RPBE are single points, scaled to their own bulk volumes. The boundary has the crystal's own composition. The parted faces keep the boundary's repeat, with no larger reconstruction, and may keep part of the boundary. A larger repeat or a further search may find a weaker cut. Our energies of conducting compounds' boundaries have no lab check, as we found no usable measurement."}, {"for": ["(102) twin boundary", "(201) twin boundary", "(210) twin boundary", "(103) twin boundary", "(301) twin boundary"], "about": "DFT at 0 K in the DFT code, on the lowest form that a search with potentials found, but for any that was set aside. r²SCAN relaxed it, and PBEsol and RPBE are single points, scaled to their own bulk volumes. The boundary has the crystal's own composition. The parted faces keep the boundary's repeat, or a small multiple of it, with no larger reconstruction, and may keep part of the boundary. A larger repeat or a further search may find a weaker cut. Our energies of conducting compounds' boundaries have no lab check, as we found no usable measurement."}], "members": [{"member": "(101) twin boundary", "note": "Few or none of the search's random starts led straight to this form, so a lower one may well exist.", "r²SCAN": 0.15}, {"member": "(011) twin boundary", "r²SCAN": 0.04}, {"member": "(110) twin boundary", "r²SCAN": -0.05}, {"member": "(111) twin boundary", "r²SCAN": 0.21}, {"member": "(102) twin boundary", "r²SCAN": 0.07}, {"member": "(201) twin boundary", "r²SCAN": 0.06}, {"member": "(012) twin boundary", "r²SCAN": 0.16}, {"member": "(210) twin boundary", "r²SCAN": 0.18}, {"member": "(112) twin boundary", "r²SCAN": 0.12}, {"member": "(211) twin boundary", "r²SCAN": 0.07}, {"member": "(103) twin boundary", "note": "Few or none of the search's random starts led straight to this form, so a lower one may well exist.", "r²SCAN": 0.12}, {"member": "(212) twin boundary", "r²SCAN": 0.22}, {"member": "(301) twin boundary", "r²SCAN": 0.18}, {"member": "(013) twin boundary", "note": "With all its atoms free, the cleaved cell's thin grains or its second boundary changed, and r²SCAN's work of separation was 2.78 J/m². So the half of it around that boundary was held, which can leave the work a few per cent high.", "r²SCAN": 0.26}, {"member": "(021) twin boundary", "r²SCAN": 0.02}, {"member": "(120) twin boundary", "r²SCAN": 0.03}, {"member": "(113) twin boundary", "r²SCAN": 0.18}, {"member": "(121) twin boundary", "r²SCAN": 0.01}, {"member": "(310) twin boundary", "r²SCAN": 0.1}, {"member": "(311) twin boundary", "r²SCAN": 0.26}, {"member": "(122) twin boundary", "note": "With all its atoms free, the cleaved cell's thin grains or its second boundary changed, and r²SCAN's work of separation was 2.87 J/m². So the half of it around that boundary was held, which can leave the work a few per cent high. ", "r²SCAN": 0.11}, {"member": "(213) twin boundary", "r²SCAN": 0.06}, {"member": "(221) twin boundary", "note": "Few or none of the search's random starts led straight to this form, so a lower one may well exist. ", "r²SCAN": 0.17}, {"member": "(312) twin boundary", "note": "Few or none of the search's random starts led straight to this form, so a lower one may well exist.", "r²SCAN": 0.09}]}]}